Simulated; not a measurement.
{"property": "local vibrational modes of a defect", "host": "wurtzite GaN", "formula": "GaN", "defect": "Sc on a site of Ga paired with an interstitial N", "symbol": "Sc_Ga–N_i", "charge": "-1", "space_group_of_the_host": "P6_3mc", "series": ["Local modes of an interstitial N paired with another defect, in wurtzite GaN", "Local modes of Sc_Ga–N_i in wurtzite GaN, by charge", "Local modes of Sc_Ga–N_i(-1) across hosts"], "method": "Every value is calculated by DFT, and not measured, in the plane-wave PAW program VASP 6.6.1, and is in the meta-GGA r²SCAN unless it's under another method's name. The cell has 72 sites, on the lattice of r²SCAN in our DFT code, with one mean-value k-point, a cutoff of 500 eV and the PAW files Ga_d_GW, N_GW_new and Sc_sv_GW. Its charge has a uniform background, and its forces no correction for that. Each run began with a rough one in PBEsol, from neutral atoms, whose mismatch in charge can set off a BRMIX warning there. The form and spin that it starts from were the lowest at this charge in HSE06, in a search of many sites, shapes and spins in our DFT code, on an earlier build, in which this charge is stable for some Fermi levels. That leaves out states whose carrier spreads into the host's bands. Such a search misses a lower form in about 4% of cases. r²SCAN relaxed that start, and moved the light atom (N#1) by ±0.02 Å along three axes. The other force constants began as the perfect supercell's in r²SCAN, with guessed springs for new bonds. Those that a local mode needs were then calculated, by further moves along it, until at least 95% of it lay along calculated moves. That analysis is by our own code. To compare methods, the screened hybrid HSE06 and the GGAs PBEsol and RPBE were each set to relax the defect in that cell, and to move it there along the highest of those modes, up to three (only the highest of a degenerate set), allowing for a small change in their shape. All keep that one lattice. Each method's own would change its values. There is no dispersion term, spin–orbit coupling, temperature or zero-point expansion of the lattice.", "lab_check": "For modes of heavier atoms, r²SCAN passed a check against 45 measured lines in semiconductors, with none in an oxide. It found no mode for one. Its harmonic values of the rest were 2.0% off on average and 9% at worst, and its changes between defects in one host were 8% off, with the right sign in 269 of the 270 that were over 3%. HSE06 was about 2% off, and PBEsol and RPBE 3 to 4% too low. Over both H and heavier atoms, 45 isotope shifts were 4.6% off. Most of the measured lines were read in abstracts, reviews and tables, and no mode in a gap of the host's bands was among them.", "known_error": "In 95 defects in oxides, nitrides and other crystals with wide gaps, a cell of about twice this size changed local modes by 0.5% on average and 2.6% at most, but for one that relaxed otherwise. A 2×2×2 k-mesh changed those of about 120 defects by 0.2% on average and 3% at most. Harder PAW files at 950 eV changed 115 defects' modes by 0.5% on average and 7% at most. Moving every atom changed three defects' by at most 0.2%. A mode near a band's edge can count as local in one cell and not in another, and one can be missed if it's weakly localised, above all in a gap, or if it lies mostly on a displaced neighbour. Under 1,000 cm⁻¹ HSE06's values, which come from its forces, are now and then rough. ", "definitions": "A local mode here lies outside the perfect crystal's phonon bands (over 1% above their top, or in a gap and 2.5% clear of them), and has at least 30% of its kinetic energy on the light atoms and their neighbours. The defect's other atoms may have modes of their own, which are given apart, and only where they were calculated and lie over 2% above the bands. The point group is that of the atoms within about 3 Å of the defect, to 0.05 Å. Modes that it makes degenerate are given as one, at their mean, since the cell's shape and its k-points can split them, and can lower the point group too. Wavenumbers are harmonic unless they're called anharmonic, and are for each element's commonest isotope. Whether a mode shows in infrared absorption or Raman scattering isn't calculated. A light atom's force constants and own wavenumbers are with every other atom held, along its three principal axes, and aren't lines of a spectrum. Its quartiles are those of the wavenumbers among which its kinetic energy along that axis is shared once all atoms move. Inside the host's bands these are rough, since they rest mostly on the perfect crystal's force constants, and are no sharp lines. A small v is a vacancy.", "notes": ["In the search r²SCAN preferred a somewhat different structure, so in r²SCAN this one may be metastable."], "structure_in_r²SCAN": {"shape": "One Sc lies on a 4-fold site of Ga, with 5 N at 1.98 to 2.11 Å. One N lies 0.93 Å from a 4-fold site of N, with 1 N at 1.45 Å, 2 Ga at 1.80 to 2.17 Å and 1 Sc at 1.98 Å. Those two atoms are 1.98 Å apart. Of the host's other atoms, these have drawn apart: Ga–N from 1.95 to 2.89 Å.", "point_group": "C1", "atoms_Å": {"N#1": "0.000 0.000 0.000", "N#2": "0.974 -0.115 -1.069", "Ga#3": "-1.462 1.054 -0.037", "Sc#4": "0.438 -1.926 -0.158", "Ga#5": "0.383 0.004 2.136", "Ga#6": "0.494 -0.019 -2.887", "N#7": "3.796 -0.029 -0.837"}, "largest_force_left_eV/Å": 0.008}, "electrons_in_r²SCAN": {"net_spin_μB": 0, "least_gap_within_one_spin_at_the_k_point_eV": 2.38, "energies_of_other_net_spins_above_it_unrelaxed_eV": {"2 μB": 2.62}}, "top_of_the_host's_phonon_bands_in_r²SCAN": "742 cm⁻¹, from the force constants of a perfect cell of 156 sites. Those lack the long-range field of the longest longitudinal optical waves, which may lie higher, or in a gap. Without that field a gap among the optical bands can also close, and a mode in it then isn't listed.", "local_modes": [{"r²SCAN_wavenumber_cm⁻¹": 1098, "degeneracy": 1, "lies": "48% above the host's phonon bands", "motion": "N#1 moves to and fro between N#2 and Ga#3, lengthening one distance as it shortens the other: an asymmetric stretch.", "shares_of_its_kinetic_energy": {"N#1": 0.66, "N#2": 0.31}, "moves_for_a_longest_of_1": {"N#1": "-0.80 0.39 0.45", "N#2": "0.44 0.05 -0.53", "Ga#3": "0.05 -0.04 0.01", "Sc#4": "0.00 -0.05 0.01"}, "changes_of_bonds_with_those_moves": {"N#1–N#2": 1.58, "N#1–Ga#3": -0.94, "N#1–Sc#4": 0.65, "N#1–Ga#5": -0.3}, "direction_of_N#1's_move": "63° from the c axis", "isotopes_in_r²SCAN": [{"change": "¹⁵N in place of ¹⁴N at N#1", "wavenumber_cm⁻¹": 1074, "shift_cm⁻¹": -24.0}, {"change": "¹⁵N in place of ¹⁴N at N#2", "wavenumber_cm⁻¹": 1087, "shift_cm⁻¹": -11.1}], "by_method_cm⁻¹": {"r²SCAN": 1098, "HSE06": 1146, "PBEsol": 1102, "RPBE": 1086}, "methods'_range_as_%_of_their_mean": 5.4}, {"r²SCAN_wavenumber_cm⁻¹": 816, "degeneracy": 1, "lies": "10% above the host's phonon bands", "shares_of_its_kinetic_energy": {"N#2": 0.45, "N#1": 0.4, "Sc#4": 0.02, "Ga#3": 0.02}, "moves_for_a_longest_of_1": {"N#1": "-0.36 0.75 -0.44", "N#2": "0.10 0.17 0.98", "Ga#3": "0.08 -0.06 0.01", "Sc#4": "0.04 -0.12 -0.04", "Ga#6": "-0.03 0.00 -0.07", "N#7": "-0.01 0.04 0.06"}, "changes_of_bonds_with_those_moves": {"N#1–N#2": -0.69, "N#1–Ga#3": -0.84, "N#1–Sc#4": 0.9, "N#1–Ga#5": 0.51}, "direction_of_N#1's_move": "62° from the c axis", "isotopes_in_r²SCAN": [{"change": "¹⁵N in place of ¹⁴N at N#1", "wavenumber_cm⁻¹": 806, "shift_cm⁻¹": -10.0}, {"change": "¹⁵N in place of ¹⁴N at N#2", "wavenumber_cm⁻¹": 805, "shift_cm⁻¹": -11.6}], "by_method_cm⁻¹": {"r²SCAN": 816, "HSE06": 828, "PBEsol": 801, "RPBE": 800}, "methods'_range_as_%_of_their_mean": 3.4}, {"r²SCAN_wavenumber_cm⁻¹": 768, "degeneracy": 1, "lies": "3% above the host's phonon bands, but so near them that the longest longitudinal optical waves, which the cell lacks, may reach it", "shares_of_its_kinetic_energy": {"N#2": 0.53, "N#1": 0.12, "N#7": 0.11}, "moves_for_a_longest_of_1": {"N#1": "0.22 -0.35 0.26", "N#2": "0.83 0.46 0.32", "Ga#3": "-0.05 0.03 0.00", "Sc#4": "-0.06 0.00 0.02", "Ga#6": "-0.03 0.00 -0.05", "N#7": "-0.43 -0.13 -0.08"}, "changes_of_bonds_with_those_moves": {"N#1–N#2": 0.3, "N#1–Ga#3": 0.45, "N#1–Sc#4": -0.38, "N#1–Ga#5": -0.29}, "isotopes_in_r²SCAN": [{"change": "¹⁵N in place of ¹⁴N at N#1", "wavenumber_cm⁻¹": 764, "shift_cm⁻¹": -3.8}, {"change": "¹⁵N in place of ¹⁴N at N#2", "wavenumber_cm⁻¹": 755, "shift_cm⁻¹": -12.7}], "by_method_cm⁻¹": {"r²SCAN": 768, "HSE06": 772, "PBEsol": 749, "RPBE": 751}, "methods'_range_as_%_of_their_mean": 3.0}, {"r²SCAN_wavenumber_cm⁻¹": 414, "degeneracy": 1, "lies": "in the gap between the host's phonon bands, from 342 to 538 cm⁻¹", "shares_of_its_kinetic_energy": {"N#1": 0.35, "Sc#4": 0.17, "N#2": 0.12, "Ga#3": 0.11, "Ga#6": 0.07}, "moves_for_a_longest_of_1": {"N#1": "-0.40 -0.38 -0.83", "N#2": "-0.02 0.53 -0.27", "Ga#3": "0.20 -0.14 0.04", "Sc#4": "-0.11 0.36 0.09", "Ga#5": "0.03 0.01 -0.07", "Ga#6": "0.00 -0.04 0.19"}, "changes_of_bonds_with_those_moves": {"N#1–N#2": -0.23, "N#1–Ga#3": -0.36, "N#1–Sc#4": -0.73, "N#1–Ga#5": 0.83}, "direction_of_N#1's_move": "34° from the c axis", "isotopes_in_r²SCAN": [{"change": "¹⁵N in place of ¹⁴N at N#1", "wavenumber_cm⁻¹": 409, "shift_cm⁻¹": -4.6}]}, {"r²SCAN_wavenumber_cm⁻¹": 375, "degeneracy": 1, "lies": "in the gap between the host's phonon bands, from 342 to 538 cm⁻¹", "shares_of_its_kinetic_energy": {"N#2": 0.41, "N#1": 0.27, "Ga#3": 0.11, "Ga#6": 0.04}, "moves_for_a_longest_of_1": {"N#1": "0.14 0.11 -0.80", "N#2": "0.73 -0.61 -0.31", "Ga#3": "-0.18 0.09 0.12", "Sc#4": "0.03 -0.08 -0.02", "Ga#5": "-0.01 0.03 0.05", "Ga#6": "-0.11 0.03 0.10", "N#7": "0.10 -0.01 0.01"}, "changes_of_bonds_with_those_moves": {"N#1–Ga#3": 0.22, "N#1–Sc#4": 0.11, "N#1–Ga#5": 0.8}, "direction_of_N#1's_move": "13° from the c axis", "isotopes_in_r²SCAN": [{"change": "¹⁵N in place of ¹⁴N at N#1", "wavenumber_cm⁻¹": 371, "shift_cm⁻¹": -3.7}, {"change": "¹⁵N in place of ¹⁴N at N#2", "wavenumber_cm⁻¹": 370, "shift_cm⁻¹": -5.2}]}], "light_atoms_in_r²SCAN": [{"atom": "N#1", "neighbours_Å": {"N#2": 1.451, "Ga#3": 1.803, "Sc#4": 1.982, "Ga#5": 2.17}, "principal_axes": [{"axis": "-0.81 0.51 0.30", "force_constant_eV/Å²": 46.8, "own_wavenumber_cm⁻¹": 954, "quartiles_cm⁻¹": [820, 1100, 1100]}, {"axis": "-0.07 -0.59 0.80", "force_constant_eV/Å²": 20.4, "own_wavenumber_cm⁻¹": 629, "quartiles_cm⁻¹": [380, 650, 820]}, {"axis": "0.59 0.62 0.51", "force_constant_eV/Å²": 7.66, "own_wavenumber_cm⁻¹": 386, "quartiles_cm⁻¹": [270, 340, 410]}]}], "bonds_by_method_Å": {"N#1–N#2": {"r²SCAN": 1.451, "HSE06": 1.437, "PBEsol": 1.438, "RPBE": 1.451}}, "host_crystal": {"primitive_cell_Å": ["3.1839 0.0000 0.0000", "-1.5920 2.7574 0.0000", "0.0000 0.0000 5.1846"], "supercell_matrices": {"72 sites": [[-2, 1, 1], [2, -1, 1], [3, 3, 1]]}}, "run_times": ["r²SCAN relaxation, force constants and local modes, in VASP, in the small cell (73 atoms): 5,664 s on 16 vCPUs (Intel Xeon).", "HSE06 relaxation and displacements, in VASP, in the small cell (73 atoms): 2,575 s on 32 vCPUs (Intel Xeon).", "PBEsol relaxation and displacements, in VASP, in the small cell (73 atoms): 548 s on 16 vCPUs (AMD EPYC).", "RPBE relaxation and displacements, in VASP, in the small cell (73 atoms): 497 s on 16 vCPUs (Intel Xeon).", "r²SCAN single point at another spin, in VASP, in the small cell (73 atoms): 222 s on 16 vCPUs (Intel Xeon)."]}